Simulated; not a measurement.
{"formula": "ScIrIn2", "space_group": "Cmcm", "property": "plasma frequency and Fermi velocity", "method": {"name": "r²SCAN", "program": "The DFT code and BoltzTraP2 26.3.1", "known_error": "In our tests on 28 metals, its plasma frequencies missed the measured ones by 13% in the median and were mostly too high, most of all in the magnets Fe and FeSn, at 1.7 and 2.6 times the measured."}, "notes": ["BoltzTraP2 interpolated the bands from 1483 irreducible k-points. The sums over the Fermi surface are at 300 K, without spin–orbit coupling. The plasma frequency is Drude's, unscreened. All electrons are taken to have one mean free path λ, which isn't calculated. Correlations that make electrons heavier are left out."], "values": {"plasma_frequency_eV": 4.32, "rms_fermi_velocity_1e5_m_per_s": 5.51, "resistivity_times_mean_free_path_1e-16_ohm_m2": 15.4, "lowest_plasma_frequency_eV": 3.89, "highest_plasma_frequency_eV": 4.95, "resistivity_times_mean_free_path_along_best_axis_1e-16_ohm_m2": 12.1, "resistivity_times_mean_free_path_along_worst_axis_1e-16_ohm_m2": 18.2}, "structure": {"cell": {"a": 3.843, "b": 9.914, "c": 8.598}, "sites": [["Sc", "4c", 0, 0.0726, 0.25], ["Ir", "4c", 0, 0.7642, 0.25], ["In", "8f", 0, 0.36, 0.0467]], "relaxed_in": "r²SCAN", "starting_structure": "a guess, made by putting other elements into a known structure and scaling its cell"}, "ground_state": {"method": "r²SCAN", "program": "dft", "energy_above_hull_meV_per_atom": 31, "magnetic_order": "none"}, "notes_on_the_results": {"notes": ["The plasma frequency is 4.95 eV along c, 4.05 along a and 3.89 along b, with a root mean square of 4.32. On their own k-mesh, these sums have 0.48 states per eV and atom at the Fermi level.", "The resistivity times λ is 12.1 × 10⁻¹⁶ Ω m² along c, 17.6 along a and 18.2 along b, with a harmonic mean of 15.4."]}, "run_times": {"this_property": ["r²SCAN single point with band energies (8 atoms, 320 k-points, bands at 88 k-points): 21 s on 4 vCPUs (AMD EPYC).", "r²SCAN single point with band energies, 6 runs (8 atoms, 320 k-points): from 10 s (bands at 238 k-points) to 32 s (bands at 1,483 k-points) on 16 vCPUs (AMD EPYC), summing to 1.7 min.", "BoltzTraP2, band interpolation and Boltzmann transport, 4 runs (8 atoms, 4 bands): from 5 s (88 irreducible k-points) to 17 s (1,483 irreducible k-points) on 4 vCPUs (AMD EPYC), summing to 36 s.", "Together these used 30 vCPU-minutes."]}}